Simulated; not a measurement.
{"film": "amorphous In–Zn oxide (In:Zn = 2:1)", "defect": "two H in an oxygen vacancy", "series": "Pairs of H in oxygen vacancies in amorphous In–Zn oxide (In:Zn = 2:1), from site to site", "method": "Plane-wave PAW DFT in our DFT code, at the one k-point (¼, ¼, ¼) and at the film's own fixed lattice. r²SCAN found the structures, with the middle of a smooth cutoff at 330 eV in the searches and then at 540 eV. HSE06, DD-PBE0 and HISS are single points at those structures, at 510 eV. DD-PBE0 has 1/ε∞ = 0.246 of exact exchange, by the film's calculated ε∞, and HISS is a double range-separated hybrid. An even number of electrons was relaxed without spin, and then tested for a lower magnetic state in r²SCAN, but in the hybrids only at saddles with a narrow gap. \"HSE06, relaxed\" is no single point, but has each structure converged again in HSE06. At each charge DFT relaxed starting structures about the site, and for a full shell that stayed there a learned potential proposed more. The lowest form at the site was taken, which needn't be the lowest in the cell. Where hops were searched, it then settled, step by step, into any lower minimum that it reaches with its electrons kept, either over less than 0.2 eV or, if that minimum is no hop away, by a way no higher than its lowest hop. Values are for the settled form unless they say otherwise. At charge 0 only forms with both H on metals were searched, and others may lie lower. At +2, which was searched less widely, the pair is H₂, or one H on metal with a hydroxyl near it. A hop moves an O or H by over 1.5 Å to another site, or changes what an H is bonded to. It keeps any trapped electrons at every minimum and saddle on its way, and in r²SCAN has a barrier back of at least 0.15 eV. Its barrier is r²SCAN's highest saddle over the start, with no zero-point energy or correction for images. Where it has several, those within 0.1 eV of that one were tested too, and some lower ones, as where its prefactor is large. Its rate adds the waiting time over any of them that lengthens the wait by a quarter or more in some method. An untested one may still be the slowest. A rate is along that one way, and counts no time in any minimum but the start. A hop's end may fall further. A single hop may be undone, so these aren't the activation energies of diffusion. Climbing-image nudged elastic bands (NEBs) ran towards the likeliest neighbouring minima. A saddle was sought at each hump, and any that converged was relaxed down both sides, until saddles, or NEBs with no hump, joined the two ends, or a few rounds had run. The lowest hops found are given, with each sort of end in turn. Rates are from harmonic transition-state theory with quantum modes and no thermal expansion, times Skodje and Truhlar's tunnelling factor for a parabolic barrier. A prefactor is one saddle's rate divided by exp(−barrier/kT), so it includes the zero-point energy, which the barrier leaves out. Every method's rate has r²SCAN's prefactor, in which any other mode within 15 cm⁻¹ of zero counts as 15. The modes are the whole cell's, at the lower cutoff. Structures and charges are r²SCAN's. In, Ga and Zn count as bonded to O within 2.65, 2.35 and 2.5 Å, and to H within 2.45, 2.2 and 2.25. A bond to O is broken or made if it passes that by 0.15 Å on both sides. Coordinates are in Å from the O, the vacant site, the H or the middle of two H.", "film's_making": "The film is modelled by 8 cubic, periodic and stoichiometric cells of 168 atoms, with no surface and no hydrogen of their own. A learned potential cooled each from a melt, at 30 K/ps from 1,900 to 700 K, at no pressure. Most compositions were cooled more slowly, but those like this one then tend to crystallise. r²SCAN relaxed the cells to zero pressure, though a cube keeps a shear stress of about 1 GPa, and aged them: it put a vacancy (neutral, and +2) or a proton at each O, or a hydride beside each metal atom, relaxed, undid that and relaxed again, and kept any form that was over 0.04 eV lower with no O–O or metal–metal bond. A wider search can still find lower ones. A sputtered or ALD film isn't made so, and its structure may differ.", "known_errors": "At 34 sites r²SCAN's search was repeated with twice the effort and another seed. Of their 50 lowest barriers, 37 stayed within 0.05 eV. The rest moved by a median of 24%, and three several-fold, mostly as the defect began in another form. At the full cutoff and with opposite finite differences, 12 hops' r²SCAN prefactors moved by 0.08 of a decade (root mean square; 20%), but the harmonic approximation itself wasn't tested. Converged again in cells eight times as large, in r²SCAN at the lower cutoff, 61 barriers moved by 0.10 eV (root mean square; 12% of their mean), and most where the defect rearranges the film widely. Nine more had saddles whose filled level lay over r²SCAN's conduction edge or within 0.3 eV of it, and at least four of those ionised. Even with their electrons kept at the defect, the nine fell by 25% on average (17% in HSE06 at those structures), and two by over 75%. At the same structures, 31 r²SCAN barriers differed in VASP by 0.05 eV (root mean square; 6%). Against the RPA at the same structures, 36 barriers of defects with H were on average 12% lower in r²SCAN, and 7 to 8% in HSE06 and DD-PBE0, while HISS's scattered by 12%. For 24 of bare vacancies, the root mean square difference was 5% in HSE06 and DD-PBE0, 10% in r²SCAN and 14% in HISS.", "lab_check": "We found no measured barrier or rate that is known to be this defect's, so these values are unchecked. Models of films' anneals and transistors' drift that were built on like calculations have missed their tests against measurements.", "cell": {"atoms": "In48 Zn24 O96", "side_Å": 13.08, "film's_density_g/cm³": 6.48}, "site": "cell 8, site 105 (In4), an O that was chosen at random, apart from its cell's others", "charges": [{"charge": "0", "start": {"vacant_O_site_in_the_perfect_film": {"its_metals_(and_how_many_O_each_has)": "In at 2.05 Å (6 O), In at 2.10 Å (6 O), In at 2.20 Å (6 O), In at 2.34 Å (6 O)", "Bader_charge_e": -1.3, "electron's_potential_energy_over_the_mean_at_O_eV": 0.71}, "hydrogen_is": "two H on metals", "hydrogen": [{"nearest_O_Å": 2.453, "its_metals": "In at 1.87 Å (5 O), In at 1.99 Å (5 O)", "other_H_Å": 5.225, "Bader_charge_e": -0.49}, {"nearest_O_Å": 2.305, "its_metals": "In at 1.79 Å (5 O), In at 2.31 Å (5 O)", "other_H_Å": 5.225, "Bader_charge_e": -0.45}]}, "search": "121 relaxations at neighbouring places, 38 NEBs and 42 saddles", "ionising": "It can give electrons to the conduction band, as it becomes one H on metal and a hydroxyl. In r²SCAN the lowest such way found has its top 0.96 eV over the start. That is only an upper bound, and has no rate, since the band lies well over its true edge at this k-point.", "hops": [{"hop": "H moves among the metals", "saddles_on_the_way": 1, "H_moves_Å": [0.07, 3.25], "film's_change": {"furthest_move": "O by 0.62 Å", "move_over_0.5_Å": "2 O", "bonds_broken": "1 In–O", "bonds_made": "1 In–O"}, "saddle": {"its_unstable_mode_moves_most": "H", "hydrogen": [{"nearest_O_Å": 2.42, "its_metals": "In at 1.86 Å (5 O), In at 2.00 Å (5 O)", "other_H_Å": 7.058, "Bader_charge_e": -0.48}, {"nearest_O_Å": 2.244, "its_metals": "In at 1.77 Å (4 O), In at 2.07 Å (4 O)", "other_H_Å": 7.058, "Bader_charge_e": -0.37}], "atoms_within_3.5_Å_of_the_moving_H_xyz": "H 0.00 0.00 0.00; In 0.10 -0.87 -1.53; In -0.82 -0.06 1.90; O 1.36 0.00 1.78; O 0.57 2.08 -0.84; O -1.91 1.40 0.86; O 0.93 -2.37 -0.22; O -1.98 -1.04 -1.28; In 1.93 1.85 0.79; In -2.57 0.96 -1.20; In 2.54 -1.57 0.81; O -1.37 -2.03 2.21; O 0.58 -0.02 -3.41; In -0.83 3.36 0.20", "imaginary_wavenumber_cm⁻¹": 72}, "end": {"hydrogen_is": "two H on metals", "hydrogen": [{"nearest_O_Å": 2.402, "its_metals": "In at 1.85 Å (5 O), In at 1.99 Å (5 O)", "other_H_Å": 8.172, "Bader_charge_e": -0.48}, {"nearest_O_Å": 2.307, "its_metals": "In at 1.84 Å (4 O), In at 2.08 Å (5 O), In at 2.13 Å (4 O)", "other_H_Å": 8.172, "Bader_charge_e": -0.45}]}, "end_over_the_start_eV": {"r²SCAN": 0.57, "HSE06": 0.58, "DD-PBE0": 0.58, "HISS": 0.59, "HSE06, relaxed": 0.57}, "barrier_eV": {"r²SCAN": 0.78, "HSE06": 0.8, "DD-PBE0": 0.8, "HISS": 0.77, "HSE06, relaxed": 0.81}, "barrier's_range_across_methods": {"eV": 0.04, "percent_of_their_mean": 5}, "zero-point_change_eV": 0.01, "rates": {"100 °C": {"prefactor_THz": 3.0, "log10_of_the_rate_per_second": {"r²SCAN": 2.0, "HSE06": 1.7, "DD-PBE0": 1.7, "HISS": 2.1, "HSE06, relaxed": 1.6}, "range_in_decades": 0.5, "H's_rate_over_D's": 1.0}, "250 °C": {"prefactor_THz": 3.3, "log10_of_the_rate_per_second": {"r²SCAN": 5.0, "HSE06": 4.8, "DD-PBE0": 4.8, "HISS": 5.1, "HSE06, relaxed": 4.7}, "range_in_decades": 0.4, "H's_rate_over_D's": 1.0}, "400 °C": {"prefactor_THz": 3.4, "log10_of_the_rate_per_second": {"r²SCAN": 6.7, "HSE06": 6.6, "DD-PBE0": 6.5, "HISS": 6.8, "HSE06, relaxed": 6.5}, "range_in_decades": 0.3, "H's_rate_over_D's": 1.0}}}, {"hop": "H moves among the metals", "saddles_on_the_way": 2, "H_moves_Å": [0.07, 3.36], "film's_change": {"furthest_move": "O by 0.93 Å", "move_over_0.5_Å": "3 O", "bonds_broken": "3 In–O and 1 Zn–O", "bonds_made": "2 In–O"}, "saddle": {"its_unstable_mode_moves_most": "H", "hydrogen": [{"nearest_O_Å": 2.42, "its_metals": "In at 1.87 Å (5 O), In at 1.98 Å (5 O)", "other_H_Å": 5.258, "Bader_charge_e": -0.49}, {"nearest_O_Å": 2.263, "its_metals": "In at 1.93 Å (6 O), In at 1.99 Å (5 O)", "other_H_Å": 5.258, "Bader_charge_e": -0.45}], "atoms_within_3.5_Å_of_the_moving_H_xyz": "H 0.00 0.00 0.00; In 1.62 -0.93 -0.49; In -0.36 -0.24 1.94; O 0.63 1.60 1.47; O -0.02 -1.31 -1.96; O 0.25 -2.19 1.24; O -2.12 -0.91 1.04; O 1.84 0.96 -1.56; In -2.77 0.53 -0.30; In -1.39 -2.40 -0.64; In -0.06 0.80 -2.76; In 1.30 2.63 -0.30; O -2.22 1.11 -2.27; O -0.25 2.86 -1.83", "imaginary_wavenumber_cm⁻¹": 169}, "end": {"hydrogen_is": "two H on metals", "hydrogen": [{"nearest_O_Å": 2.416, "its_metals": "In at 1.87 Å (5 O), In at 1.99 Å (5 O)", "other_H_Å": 6.563, "Bader_charge_e": -0.48}, {"nearest_O_Å": 2.427, "its_metals": "In at 1.82 Å (4 O), In at 2.03 Å (5 O), In at 2.43 Å (5 O)", "other_H_Å": 6.563, "Bader_charge_e": -0.44}]}, "end_over_the_start_eV": {"r²SCAN": 0.03, "HSE06": 0.04, "DD-PBE0": 0.04, "HISS": 0.0, "HSE06, relaxed": 0.05}, "barrier_eV": {"r²SCAN": 0.86, "HSE06": 0.95, "DD-PBE0": 0.95, "HISS": 1.11, "HSE06, relaxed": 0.95}, "barrier's_range_across_methods": {"eV": 0.25, "percent_of_their_mean": 26}, "zero-point_change_eV": -0.03, "rates": {"100 °C": {"prefactor_THz": 5.2, "log10_of_the_rate_per_second": {"r²SCAN": 1.1, "HSE06": -0.1, "DD-PBE0": -0.1, "HISS": -2.2, "HSE06, relaxed": -0.1}, "range_in_decades": 3.3, "H's_rate_over_D's": 1.1}, "250 °C": {"prefactor_THz": 4.4, "log10_of_the_rate_per_second": {"r²SCAN": 4.4, "HSE06": 3.5, "DD-PBE0": 3.5, "HISS": 2.0, "HSE06, relaxed": 3.5}, "range_in_decades": 2.4, "H's_rate_over_D's": 1.1}, "400 °C": {"prefactor_THz": 4.1, "log10_of_the_rate_per_second": {"r²SCAN": 6.2, "HSE06": 5.5, "DD-PBE0": 5.5, "HISS": 4.3, "HSE06, relaxed": 5.5}, "range_in_decades": 1.8, "H's_rate_over_D's": 1.1}}}, {"hop": "H moves among the metals", "saddles_on_the_way": 2, "H_moves_Å": [0.12, 2.17], "film's_change": {"furthest_move": "O by 1.37 Å", "move_over_0.5_Å": "5 O and 2 Zn", "bonds_broken": "4 In–O", "bonds_made": "5 In–O and 2 Zn–O"}, "saddle": {"its_unstable_mode_moves_most": "O", "hydrogen": [{"nearest_O_Å": 2.374, "its_metals": "In at 1.82 Å (5 O), In at 2.03 Å (5 O)", "other_H_Å": 3.907, "Bader_charge_e": -0.47}, {"nearest_O_Å": 2.347, "its_metals": "In at 1.97 Å (5 O), In at 1.97 Å (6 O), In at 2.14 Å (5 O)", "other_H_Å": 3.907, "Bader_charge_e": -0.48}], "moving_O's_metals": "Zn at 1.92 Å (4 O), Zn at 1.97 Å (5 O), In at 2.11 Å (5 O)", "atoms_within_3.5_Å_of_the_moving_O_xyz": "O 0.00 0.00 0.00; Zn 1.61 -0.60 -0.85; Zn -0.77 -1.03 1.49; In -1.44 1.34 -0.76; O -2.67 -0.59 0.66; In 1.89 0.60 2.13; O 0.00 0.14 2.92; O 2.90 0.73 0.01; O -1.84 -0.05 -2.37; O 1.50 0.41 -2.61; In -2.20 -1.76 -1.18; O 0.29 -2.91 0.94; O -0.55 3.04 0.28; O -0.47 -2.52 -2.22; O 2.34 -2.37 -0.93", "imaginary_wavenumber_cm⁻¹": 84}, "end": {"hydrogen_is": "two H on metals", "hydrogen": [{"nearest_O_Å": 2.382, "its_metals": "In at 1.82 Å (5 O), In at 2.06 Å (5 O)", "other_H_Å": 3.581, "Bader_charge_e": -0.46}, {"nearest_O_Å": 2.422, "its_metals": "In at 1.91 Å (5 O), In at 1.96 Å (5 O), In at 2.08 Å (5 O)", "other_H_Å": 3.581, "Bader_charge_e": -0.47}]}, "end_over_the_start_eV": {"r²SCAN": 0.98, "HSE06": 1.19, "DD-PBE0": 1.19, "HISS": 1.42, "HSE06, relaxed": 1.18}, "barrier_eV": {"r²SCAN": 1.17, "HSE06": 1.34, "DD-PBE0": 1.35, "HISS": 1.6, "HSE06, relaxed": 1.33}, "barrier's_range_across_methods": {"eV": 0.43, "percent_of_their_mean": 31}, "zero-point_change_eV": -0.06, "rates": {"100 °C": {"prefactor_THz": 110.0, "log10_of_the_rate_per_second": {"r²SCAN": -1.8, "HSE06": -4.1, "DD-PBE0": -4.2, "HISS": -7.6, "HSE06, relaxed": -3.9}, "range_in_decades": 5.8, "H's_rate_over_D's": 1.0}, "250 °C": {"prefactor_THz": 87.0, "log10_of_the_rate_per_second": {"r²SCAN": 2.6, "HSE06": 1.0, "DD-PBE0": 1.0, "HISS": -1.5, "HSE06, relaxed": 1.1}, "range_in_decades": 4.1, "H's_rate_over_D's": 1.0}, "400 °C": {"prefactor_THz": 79.0, "log10_of_the_rate_per_second": {"r²SCAN": 5.1, "HSE06": 3.8, "DD-PBE0": 3.8, "HISS": 1.9, "HSE06, relaxed": 3.9}, "range_in_decades": 3.2, "H's_rate_over_D's": 1.0}}}]}], "note_on_the_runs": "A run of rough relaxations has up to four, with the time of all and the steps of the longest.", "run_times": ["rough r²SCAN relaxations of a search, in our DFT code, 32 runs (169 atoms): 250 to 744 s each on 8 vCPUs (AMD EPYC, Intel Xeon).", "rough r²SCAN bands, with their saddles and descents, in our DFT code, 38 runs (169 atoms): 91 to 2,101 s each on 8 vCPUs (AMD EPYC, Intel Xeon).", "r²SCAN saddle search and single point, in our DFT code, 4 runs (169 atoms): 224 to 463 s each on 8 vCPUs (AMD EPYC).", "single points in HSE06, DD-PBE0, HISS, with the search for lower states, in our DFT code, 6 runs (169 atoms): 37 to 46 s each on one H200.", "HSE06 saddle search and single point, in our DFT code, 2 runs (169 atoms): 29 to 39 s each on one H200.", "r²SCAN relaxation and single point, in our DFT code, 3 runs (169 atoms): 218 to 244 s each on 8 vCPUs (AMD EPYC).", "HSE06 relaxation and single point, in our DFT code, 3 runs (169 atoms): 20 to 23 s each on one H200.", "the whole cell's rough r²SCAN force constants, by finite differences, in our DFT code, 4 runs (169 atoms): 176 to 321 s each on one H200.", "HSE06 saddle search and single point, in our DFT code (169 atoms): 34 s on one H100."]}